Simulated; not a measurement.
{"material": "P4₂/mnm PbO₂(100) on R-3m KDyS₂(10-14)", "family": "junctions of semiconductors and insulators", "design": {"substrate": "KDyS2", "film": "PbO2", "fit": 1}, "method": "Our DFT code. r²SCAN+rVV10 with PAW at 480 eV and a dipole correction, on two stoichiometric slabs that meet at one interface, in vacuum. A metal's slab is about 12 Å thick, and another's about 18 to 22 Å, or less in the densest crystals. The learned potential PET-MAD, with D3, thins the strained film, relaxes each slab's far face, and searches the placings of a few stored endings. It moves a magnetic metal, and some other magnets, only as a whole, and those thin as a usual metal does. For up to three pairs of endings, DFT then relaxes up to 6 Å on each side of the interface, with the rest of the film rigid, and the same atoms of each slab alone. The values are those of the pair with the highest work of separation less the cost of its two cuts, which is the potential's less what the bare slabs gain in DFT. Band edges are the unstrained bulk crystals' in HSE06, plus spin–orbit shifts from r²SCAN in VASP where an element is as heavy as Cu (in a magnet, only with Se, Br, Te or I). They are lined up by the atoms' potentials in each slab's middle, and followed to the interface along any field there. Where a metal's carriers enter r²SCAN's own bands, they are read just behind the relaxed atoms. The crystals were relaxed once beforehand in VASP's r²SCAN+rVV10, and PET-MAD ranked their faces.", "check_against_measurements": {"summary": "The valence offsets were compared with published measurements on 103 pairs, whatever face was measured, and the conduction offsets on 40, many of them derived from measured gaps. They were 0.91 and 0.93 eV off (root mean square). Half of the valence offsets were within 0.38 eV, but 19 missed by over 1 eV, and the worst by 3.9 eV. Sorted afterwards, those with a face that is said to be made neutral by a partly filled plane, or with a warning of a field, did no better than predicting no change, and those with a gap of over 6 eV were about 1.2 eV off. The work and the dipole are unchecked. About a fifth of the library was added after this comparison: most of its magnets, ordered alloys and semimetals, every crystal of over 24 atoms, and those with Pr, Nd or a noble gas.", "properties": {"valence offset": {"bar": "missed, with a mean error in a change of 0.92 eV, against a bar of 0.35 and 1.76 for predicting no change", "least_change_taken_as_resolved": "0.95 eV"}, "conduction offset": {"bar": "missed, with a mean error in a change of 0.70 eV, against a bar of 0.35 and 1.42 for predicting no change", "least_change_taken_as_resolved": "0.95 eV"}}}, "known_limit": "Where our DFT code holds a lanthanide's 4f shell in the core, it uses pslibrary's PAW files with an added f projector. That projector was set by agreement with VASP, so a repeat in VASP isn't wholly independent.", "no_result": "PbO₂ has no gap in HSE06 with spin–orbit coupling.", "run_times": ["r²SCAN+rVV10 potentials and edges of a bulk crystal in our DFT code, 2 runs (4 to 6 atoms): 7 to 19 s each on 16 vCPUs (AMD EPYC, Intel Xeon).", "HSE06 band edges of a bulk crystal in our DFT code (4 atoms): 57 s on 16 vCPUs (AMD EPYC).", "HSE06 band edges of a bulk crystal in our DFT code (6 atoms): 9 s on 16 vCPUs (AMD EPYC).", "structure search with the learned potential PET-MAD and D3 (246 atoms): 1,004 s on 16 vCPUs (AMD EPYC)."]}